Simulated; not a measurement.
{"material": "I-42m Cu₂ZnSiTe₄(001) on Fm-3m PbSe(100)", "family": "junctions of semiconductors and insulators", "design": {"substrate": "PbSe", "film": "Cu2ZnSiTe4", "fit": 1}, "method": "One abrupt interface between two stoichiometric slabs in vacuum, at 0 K, with the film strained to the substrate. Indices are on the axes of each space group's standard setting. Each crystal was relaxed beforehand in r²SCAN+rVV10 in VASP. The learned potential PET-MAD ranked its faces and endings, and with D3 chose the arrangement, and but for magnetic metals and some other magnets set the film's thinning and inner displacements and each slab's far face, which DFT holds as they are. r²SCAN+rVV10 in our DFT code (PAW, 480 eV, dipole correction) relaxed up to 6 Å on each side of the interface, and the same atoms of each slab alone, for up to three pairs of endings. The values are those of the pair with the highest work of separation less the cost of its two cuts, which is the potential's less what the bare slabs gain in DFT. Band edges are those of the unstrained bulk crystals in HSE06, plus any spin–orbit shift, lined up by the atoms' potentials in each slab's middle, and followed to the interface along any field there. The spin–orbit shifts of PbSe are HSE06's own, on that build. They're how far the whole zone's edges move, against the mean potential, when the coupling is turned on. The spin–orbit shifts of Cu₂ZnSiTe₄ are from r²SCAN in VASP.", "check_against_measurements": {"summary": "The valence offsets were compared with published measurements on 103 pairs, whatever face was measured, and the conduction offsets on 40, many of them derived from measured gaps. They were 0.91 and 0.93 eV off (root mean square). Half of the valence offsets were within 0.38 eV, but 19 missed by over 1 eV, and the worst by 3.9 eV. Sorted afterwards, those with a face that is said to be made neutral by a partly filled plane, or with a warning of a field, did no better than predicting no change, and those with a gap of over 6 eV were about 1.2 eV off. The work and the dipole are unchecked. About a fifth of the library was added after this comparison: most of its magnets, ordered alloys and semimetals, every crystal of over 24 atoms, and those with Pr, Nd or a noble gas.", "properties": {"valence offset": {"bar": "missed, with a mean error in a change of 0.92 eV, against a bar of 0.35 and 1.76 for predicting no change", "least_change_taken_as_resolved": "0.95 eV"}, "conduction offset": {"bar": "missed, with a mean error in a change of 0.70 eV, against a bar of 0.35 and 1.42 for predicting no change", "least_change_taken_as_resolved": "0.95 eV"}}}, "known_limit": "Our DFT code often warns that a k-mesh, which is shifted off Γ, lacks the crystal's symmetry. For 107 bulk crystals with that warning, the HSE06 gaps were within 0.1 eV of VASP's. Its effect on the slabs is untested.", "warnings": ["Nothing tests how far the two crystals would react in time, or whether this interface could be grown. Other faces, endings or oxygen contents can give very different values."], "caution": "Some of these results are doubtful; see the notes after them.", "substrate": {"formula": "PbSe", "space_group": "Fm-3m", "lattice_lengths_A": [6.145, 6.145, 6.145], "face": "(100)", "cells_in_the_ending": 1, "outer_planes_before_relaxing": "PbSe, PbSe at 3.1 Å", "on_the_relaxed_bare_face": "each element's outermost atom lies at a depth of 0.0 Å for Se and 0.1 Å for Pb", "hse06_gap_eV": 0.15, "r2scan_rvv10_gap_without_spin_orbit_coupling_eV": 0.57, "spin_orbit_coupling_included": true, "bare_ionisation_energy_eV": 4.52, "bare_electron_affinity_eV": 4.36}, "film": {"formula": "Cu2ZnSiTe4", "space_group": "I-42m", "lattice_lengths_A": [5.952, 5.952, 11.845], "face": "(001)", "cells_in_the_ending": 1, "outer_planes_before_relaxing": "Cu, Te₂ at 1.4 Å, ZnSi at 3.0 Å (the cut goes through a plane of Cu₂, and leaves it partly filled, with Cu)", "on_the_relaxed_bare_face": "each element's outermost atom lies at a depth of 0.0 Å for Cu, 0.1 Å for Te, 1.6 Å for Zn and 1.7 Å for Si", "note": "The lattice lengths are the unstrained crystal's, and the bare levels the strained film's.", "hse06_gap_eV": 0.88, "r2scan_rvv10_gap_without_spin_orbit_coupling_eV": 0.5, "spin_orbit_coupling_included": true, "bare_ionisation_energy_eV": 4.79, "bare_electron_affinity_eV": 3.91}, "fit": "1 cell of Cu₂ZnSiTe₄(001) on 2 of PbSe(100), with [100] along [001], in 37.8 Å² and 64 atoms; the film is strained by +3.2% and +3.2% in the plane and −4.1% along its normal", "values": {"valence_offset_eV": 0.16, "conduction_offset_eV": 0.89, "work_of_separation_J_per_m2": 0.55, "shortest_distance_across_A": 2.41, "interface_dipole_eV": 0.43, "alignment": "a broken gap (type III), with the lower conduction edge in PbSe and the higher valence edge in Cu₂ZnSiTe₄"}, "standard_errors": {}, "definitions": {"valence_offset_eV": "The film's valence edge less the substrate's.", "conduction_offset_eV": "The film's conduction edge less the substrate's.", "work_of_separation_J_per_m2": "The energy to part the interface into two relaxed slabs, with the film still strained.", "shortest_distance_across_A": "The shortest distance between an atom of the substrate and one of the film.", "interface_dipole_eV": "How far joining raises the film's levels against the substrate's, from where a common vacuum level puts them."}, "search": ["the learned potential PET-MAD, with D3's dispersion, relaxed 32 placings, and has a work of separation of 0.52 J/m² for this one", "PbSe ends, before relaxing and in one cell of its face, in PbSe, PbSe at 3.1 Å", "Cu₂ZnSiTe₄ ends, before relaxing and in one cell of its face, in Cu, Te₂ at 1.4 Å, ZnSi at 3.0 Å (the cut goes through a plane of Cu₂, and leaves it partly filled, with Cu)"], "other_endings": [], "bonding": "shortest distance across 2.41 Å (Cu–Se, the film's atom first); contacts within 1.17 times their covalent radii and 0.7 Å of both atoms' shortest: Cu–Se 2.6 per nm² at 2.41 Å", "structure": {"cell_A": [[4.345, 4.345, 0.0], [-4.345, 4.345, 0.0], [0.0, 0.0, 60.48]], "symbols": "Pb Se Pb Se Pb Se Pb Se Pb Se Pb Se Pb Se Pb Se Pb Se Pb Se Pb Se Pb Se Pb Se Pb Se Pb Se Pb Se Cu Te Te Zn Si Te Te Cu Cu Te Te Zn Si Te Te Cu Cu Te Te Zn Si Te Te Cu Cu Te Te Zn Si Te Te Cu", "substrate_atoms": 32, "positions_from_the_learned_potential_A": [[2.17, 2.17, 7.85], [-0.0, 8.68, 7.83], [4.34, 4.34, 10.73], [2.17, 2.17, 10.73], [2.17, 2.17, 13.93], [0.0, 0.0, 13.93], [0.0, 0.0, 17.01], [2.17, 2.17, 17.01], [2.17, 2.17, 20.08], [0.0, 0.0, 20.08], [0.0, 0.0, 23.15], [2.17, 2.17, 23.15], [2.14, 2.18, 26.35], [-0.01, 8.68, 26.22], [0.02, 8.66, 29.24], [2.11, 2.17, 29.26], [2.17, 6.52, 7.85], [-0.0, 4.34, 7.83], [-0.0, 4.34, 10.73], [2.17, 6.51, 10.73], [-2.17, 2.17, 13.93], [0.0, 4.35, 13.93], [0.0, 4.35, 17.01], [-2.17, 2.17, 17.01], [-2.17, 2.17, 20.08], [0.0, 4.35, 20.08], [0.0, 4.35, 23.15], [-2.17, 2.17, 23.15], [-2.14, 2.14, 26.24], [-0.02, 4.35, 26.27], [-0.08, 4.41, 29.26], [2.19, 6.45, 29.37], [-0.57, 6.35, 52.65], [1.37, 2.13, 52.58], [1.83, 6.22, 52.58], [-2.75, 4.18, 51.11], [1.6, 4.18, 51.05], [-0.5, 4.2, 49.56], [3.7, 4.17, 49.56], [-0.58, 2.01, 48.2], [-0.58, 6.36, 48.21], [1.59, 6.44, 46.85], [1.6, 1.93, 46.86], [1.6, 4.18, 45.37], [-2.74, 4.18, 45.36], [3.86, 4.19, 43.87], [-0.65, 4.18, 43.88], [-0.58, 6.36, 42.52], [-0.58, 2.01, 42.53], [1.59, 2.09, 41.17], [1.6, 6.27, 41.18], [-2.74, 4.18, 39.69], [1.6, 4.18, 39.68], [-0.49, 4.19, 38.19], [3.69, 4.18, 38.2], [-0.58, 2.01, 36.85], [-0.58, 6.36, 36.85], [1.6, 6.45, 35.48], [1.59, 1.94, 35.49], [1.57, 4.19, 34.0], [-2.76, 4.21, 33.99], [3.84, 4.0, 32.52], [-0.67, 4.23, 32.53], [-1.03, 1.91, 31.54]], "relaxed_positions_A": [[2.17, 2.17, 7.85], [-0.0, 8.68, 7.83], [4.34, 4.34, 10.73], [2.17, 2.17, 10.73], [2.17, 2.17, 13.93], [0.0, 0.0, 13.93], [0.0, 0.0, 17.01], [2.17, 2.17, 17.01], [2.17, 2.17, 20.08], [0.0, 0.0, 20.08], [0.0, 0.0, 23.15], [2.17, 2.17, 23.15], [2.15, 2.18, 26.33], [-0.0, 8.67, 26.23], [0.04, 8.66, 29.21], [2.12, 2.16, 29.29], [2.17, 6.52, 7.85], [-0.0, 4.34, 7.83], [-0.0, 4.34, 10.73], [2.17, 6.51, 10.73], [-2.17, 2.17, 13.93], [0.0, 4.35, 13.93], [0.0, 4.35, 17.01], [-2.17, 2.17, 17.01], [-2.17, 2.17, 20.08], [0.0, 4.35, 20.08], [0.0, 4.35, 23.15], [-2.17, 2.17, 23.15], [-2.14, 2.16, 26.2], [-0.03, 4.35, 26.27], [-0.04, 4.39, 29.23], [2.2, 6.44, 29.39], [-0.58, 6.36, 52.66], [1.36, 2.14, 52.59], [1.82, 6.23, 52.59], [-2.76, 4.19, 51.12], [1.59, 4.19, 51.06], [-0.51, 4.21, 49.57], [3.69, 4.18, 49.57], [-0.59, 2.02, 48.21], [-0.59, 6.37, 48.22], [1.58, 6.45, 46.86], [1.59, 1.94, 46.87], [1.59, 4.19, 45.38], [-2.75, 4.19, 45.37], [3.85, 4.2, 43.88], [-0.66, 4.19, 43.89], [-0.59, 6.37, 42.53], [-0.59, 2.02, 42.54], [1.58, 2.1, 41.18], [1.59, 6.28, 41.19], [-2.75, 4.19, 39.7], [1.59, 4.19, 39.69], [-0.5, 4.2, 38.2], [3.68, 4.19, 38.21], [-0.59, 2.02, 36.85], [-0.59, 6.37, 36.86], [1.59, 6.46, 35.5], [1.58, 1.95, 35.51], [1.57, 4.19, 34.01], [-2.77, 4.21, 34.0], [3.84, 4.03, 32.51], [-0.67, 4.24, 32.54], [-1.06, 1.94, 31.53]], "largest_force_eV_per_A": 0.061}, "notes_on_the_results": {"warnings": ["Spin–orbit coupling may close or invert PbSe's gap, so its edges may be out by a few tenths of an eV.", "Cu₂ZnSiTe₄'s bare levels, and so the dipole, are those of its partly filled plane, and may be far from a real surface's. So may the line-up, where the crystals hardly bond.", "The gap is broken only by edges that were corrected afterwards, with no charge allowed to follow.", "The comparison with measurements had no search of the whole zone, and took every spin–orbit shift from r²SCAN, so it doesn't test how the edges of PbSe are found here."]}, "run_times": ["structure search with the learned potential PET-MAD and D3 (64 atoms): 141 s on 16 vCPUs (AMD EPYC).", "r²SCAN+rVV10 potentials and edges of a bulk crystal in our DFT code, 2 runs (2 to 8 atoms): 4 to 8 s each on 16 vCPUs (AMD EPYC).", "HSE06 band edges of a bulk crystal in our DFT code, 2 runs (2 to 8 atoms): 6 to 17 s each on 16 vCPUs (AMD EPYC).", "r²SCAN+rVV10 relaxation of a slab in our DFT code, 3 runs (32 to 64 atoms): 124 to 395 s each on 16 vCPUs (Intel Xeon).", "r²SCAN+rVV10 single point of a slab in our DFT code, 3 runs (32 to 64 atoms): 15 to 145 s each on 16 vCPUs (AMD EPYC, Intel Xeon).", "HSE06 band edges of PbSe, at listed points and over the zone, in our DFT code (2 atoms): 9 s on 16 vCPUs (Intel Xeon).", "HSE06 band edges of PbSe over the zone, without and with spin–orbit coupling, each started from r²SCAN, in our DFT code (2 atoms): 41 s on 16 vCPUs (Intel Xeon).", "HSE06 band edges of Cu₂ZnSiTe₄, at listed points and over the zone, in our DFT code (8 atoms): 28 s on 16 vCPUs (AMD EPYC)."]}